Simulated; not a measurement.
{"formula": "Sr3ZnPdO6", "space_group": "R-3c", "property": "effective masses", "method": {"name": "r²SCAN without spin–orbit coupling or phonons, as the bare bands' conductivity masses, averaged over each edge's carriers at 300 K", "program": "The DFT code and BoltzTraP2 26.3.1"}, "notes": ["A carrier's mass is the harmonic mean over directions.", "The distance to the next band is the least at one k-point, among the states within 0.1 eV of the edge.", "Coordinates of k are in the reciprocal axes of the conventional cell.", "The remaining notes are on the crystal's structure and ground state.", "The gap of an oxide of Zn, Cd, In or tetravalent Sn in r²SCAN is often half the real one."], "caution": "Some of these results are doubtful; see the notes after them.", "values": {"electron_mass_mₑ": 7.6, "electron_masses_by_direction_mₑ": {"in the ab plane": 7.5, "along c": 7.9}, "electron_density_of_states_mass_mₑ": 22, "effective_density_of_conduction_states_at_300_K_per_cm3": 2.5e+21, "conduction_bottom_at": "near k = (0.37, 0, 0.52)", "distance_to_the_next_conduction_band_eV": 0.0, "hole_mass_mₑ": 2.4, "hole_masses_by_direction_mₑ": {"in the ab plane": 4.4, "along c": 1.3}, "hole_density_of_states_mass_mₑ": 5.1, "effective_density_of_valence_states_at_300_K_per_cm3": 2.9e+20, "valence_top_at": "zone-boundary point k = (0.5, 0.5, 0)", "distance_to_the_next_valence_band_eV": 0.07}, "structure": {"cell": {"a": 9.607, "c": 11.12}, "sites": [["Sr", "18e", 0.3658, 0, 0.25], ["Zn", "6a", 0, 0, 0.25], ["Pd", "6b", 0, 0, 0], ["O", "36f", 0.0211, 0.1731, 0.3871]], "relaxed_in": "r²SCAN", "starting_structure": "a guess, made by putting other elements into another crystal's structure, and relaxing or resizing it with learned potentials"}, "ground_state": {"method": "r²SCAN", "program": "dft", "energy_above_hull_meV_per_atom": 0, "magnetic_order": "none"}, "notes_on_the_results": {"notes": ["HSE06 puts the conduction bottom at Γ, so the electrons' masses may differ from these."], "on_the_method": {"known_error": "We have no test on bands as narrow as its electrons', whose masses depend strongly on the functional, and whose real carriers often hop as small polarons."}}, "run_times": {"this_property": ["r²SCAN single point with band energies, 2 runs (22 atoms, 32 k-points): 10 s (bands at 1 k-point) and 31 s (bands at 28 k-points) on 4 vCPUs (AMD EPYC).", "r²SCAN single point with band energies, 4 runs (22 atoms, 32 k-points): from 22 s (bands at 258 k-points) to 34 s (bands at 320 k-points) on 16 vCPUs (AMD EPYC), summing to 1.9 min.", "BoltzTraP2, band interpolation and Boltzmann transport (22 atoms, 8 bands, 426 irreducible k-points): 6 s on 4 vCPUs (AMD EPYC).", "Together these used 34 vCPU-minutes."]}}